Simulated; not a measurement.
{"material": "Fm-3m InTe(100) on Pnma Sr₃GeO(010)", "family": "metals on semiconductors and insulators", "design": {"substrate": "Sr3GeO", "film": "InTe", "fit": 1}, "method": "One abrupt interface between two stoichiometric slabs in vacuum, at 0 K, with the film strained to the substrate. Indices are on the axes of each space group's standard setting. Each crystal was relaxed beforehand in r²SCAN+rVV10 in VASP. The learned potential PET-MAD ranked its faces and endings, and with D3 chose the arrangement, and but for magnetic metals and some other magnets set the film's thinning and inner displacements and each slab's far face, which DFT holds as they are. r²SCAN+rVV10 in our DFT code (PAW, 480 eV, dipole correction) relaxed up to 6 Å on each side of the interface, and the same atoms of each slab alone, for up to three pairs of endings. The values are those of the pair with the highest work of separation less the cost of its two cuts, which is the potential's less what the bare slabs gain in DFT. Band edges are those of the unstrained bulk crystals in HSE06, plus any spin–orbit shift from r²SCAN in VASP, lined up by the atoms' potentials in each slab's middle, and followed to the interface along any field there.", "check_against_measurements": {"summary": "The barriers were compared with published measurements on 249 pairs, whatever face was measured and with a pair's two barriers related by its measured gap, and were 0.45 eV off for electrons and 0.53 for holes (root mean square), with the largest misses on wide gaps. Their differences between two substrates under one metal beat predicting none, though for electrons only narrowly without the gaps of over 5 eV, but those between two metals on one substrate didn't: they were 0.44 eV off against 0.38, though 70% of those measured at 0.2 eV or more had the right sign. The works were compared with those of 62 pairs, mostly from liquid drops on ceramics or glass and then raised by 28% (the median by which the solid metals' calculated surface energies exceed their liquids' measured surface tensions), and were 0.76 J/m² too high on average, most of all on nitrides, SiC and diamond, and their differences were worse than predicting none (1.04 against 0.54 J/m²). The dipole is unchecked. Where two metals' barriers were calculated to differ by 0.65 eV or more, the measured difference was typically a third of that, so a ranking of metals is the calculation's, and may not hold in real contacts. The 25 electron barriers that were calculated at 0.6 eV or less, with 1.5 eV or more for holes, were 0.5 eV too low on average. About a fifth of the library was added after this comparison: most of its magnets, ordered alloys and semimetals, every crystal of over 24 atoms, and those with Pr, Nd or a noble gas. Eleven electron barriers with those metals, seven of them Cr's, were then 0.77 eV off, or 0.43 without Cr on BN, which was 2.2 eV too low. Three more were stopped unfinished.", "properties": {"electron barrier": {"bar": "missed, with an error in a change of substrate of 0.63 eV, against a bar of 0.40 and 1.31 for predicting no change", "least_change_taken_as_resolved": "0.65 eV"}, "hole barrier": {"bar": "missed, with an error in a change of substrate of 0.80 eV, against a bar of 0.40 and 1.71 for predicting no change", "least_change_taken_as_resolved": "0.8 eV"}}, "failed": {"a barrier's change between two metals on one substrate": "an error of 0.44 eV, against a bar of 0.40 and 0.38 for predicting no change", "work of separation": "an error in a change of 1.04 J/m², against a bar of 0.45 and 0.54 for predicting no change"}}, "known_limit": "Against measurements of liquid metals on crystals with a gap, this method's works of separation did worse than predicting no change. They are those of ideal, clean faces, and can be many times the measured ones, above all on diamond, SiC and nitrides.", "warnings": ["Nothing tests how far the two crystals would react in time, or whether this interface could be grown. Other faces, endings or oxygen contents can give very different values."], "caution": "Some of these results are doubtful; see the notes after them.", "substrate": {"formula": "Sr3GeO", "space_group": "Pnma", "lattice_lengths_A": [7.117, 10.069, 7.128], "face": "(010)", "cells_in_the_ending": 1, "outer_planes_before_relaxing": "Sr₂O, Sr₂Ge₂ at 2.5 Å (the cut goes through a plane of Sr₄O₂, and leaves it partly filled, with Sr₂O)", "on_the_relaxed_bare_face": "each element's outermost atom lies at a depth of 0.0 Å for Sr, 0.1 Å for O and 2.3 Å for Ge", "hse06_gap_eV": 0.66, "r2scan_rvv10_gap_without_spin_orbit_coupling_eV": 0.51, "spin_orbit_coupling_included": true, "bare_ionisation_energy_eV": 2.06, "bare_electron_affinity_eV": 1.4}, "film": {"formula": "InTe", "space_group": "Fm-3m", "lattice_lengths_A": [6.197, 6.197, 6.197], "face": "(100)", "cells_in_the_ending": 1, "outer_planes_before_relaxing": "InTe, InTe at 3.1 Å", "on_the_relaxed_bare_face": "each element's outermost atom lies at a depth of 0.0 Å for Te and 0.2 Å for In", "note": "The lattice lengths are the unstrained crystal's, and the bare levels the strained film's.", "bare_work_function_eV": 4.49}, "fit": "5 cells of InTe(100) on 2 of Sr₃GeO(010), with [031] along [10-1], in 101.5 Å² and 140 atoms; the film is strained by +2.9% and +2.7% in the plane and −1.5% along its normal", "values": {"electron_barrier_eV": 0.83, "hole_barrier_eV": -0.17, "work_of_separation_J_per_m2": 1.27, "shortest_distance_across_A": 2.19, "interface_dipole_eV": 2.26}, "standard_errors": {"electron_barrier_eV": 0.2, "hole_barrier_eV": 0.2, "interface_dipole_eV": 0.2}, "definitions": {"electron_barrier_eV": "The substrate's conduction edge less the Fermi level.", "hole_barrier_eV": "The Fermi level less the substrate's valence edge.", "work_of_separation_J_per_m2": "The energy to part the interface into two relaxed slabs, with the film still strained.", "shortest_distance_across_A": "The shortest distance between an atom of the substrate and one of the film.", "interface_dipole_eV": "How far joining raises the film's levels against the substrate's, from where a common vacuum level puts them.", "standard_errors": "Rough allowances for tied endings, a field in a slab, charge in r²SCAN's bands or a semimetal's gap on the k-mesh. They aren't statistical, and leave out the method's own error."}, "search": ["the learned potential PET-MAD, with D3's dispersion, relaxed 32 placings, and has a work of separation of 1.25 J/m² for this one", "Sr₃GeO ends, before relaxing and in one cell of its face, in Sr₂O, Sr₂Ge₂ at 2.5 Å (the cut goes through a plane of Sr₄O₂, and leaves it partly filled, with Sr₂O)", "InTe ends, before relaxing and in one cell of its face, in InTe, InTe at 3.1 Å"], "other_endings": [], "bonding": "shortest distance across 2.19 Å (In–O, the film's atom first); contacts within 1.17 times their covalent radii and 0.7 Å of both atoms' shortest: In–O 2.0 per nm² at 2.19–2.20 Å, Te–Sr 11.8 per nm² at 3.19–3.84 Å, In–Sr 3.0 per nm² at 3.31–3.64 Å", "structure": {"cell_A": [[7.117, 7.128, 0.0], [-7.117, 7.128, 0.0], [0.0, 0.0, 50.4]], "symbols": "O Sr Sr Sr Sr Ge Ge Sr Sr O O Sr Sr Sr Sr Ge Ge Sr Sr O O Sr Sr Sr Sr Ge Ge Sr Sr O O Sr Sr Sr Sr Ge Ge Sr Sr O O Sr Sr Sr Sr Ge Ge Sr Sr O O Sr Sr Sr Sr Ge Ge Sr Sr O O Sr Sr Sr Sr Ge Ge Sr Sr O O Sr Sr Sr Sr Ge Ge Sr Sr O O Sr Sr Sr Sr Ge Ge Sr Sr O O Sr Sr Sr Sr Ge Ge Sr Sr O In Te In Te In Te In Te In Te In Te In Te In Te In Te In Te In Te In Te In Te In Te In Te In Te In Te In Te In Te In Te", "substrate_atoms": 100, "positions_from_the_learned_potential_A": [[3.64, 3.91, 6.69], [2.04, 5.38, 6.93], [-1.61, 12.13, 6.89], [-0.1, 7.74, 8.99], [-3.65, 9.92, 8.72], [3.86, 6.9, 9.01], [0.24, 3.67, 9.05], [-1.58, 12.24, 11.14], [2.01, 5.51, 11.13], [0.03, 0.05, 11.46], [-3.54, 10.64, 11.54], [1.61, 2.0, 11.83], [-1.99, 8.71, 11.82], [0.04, 6.72, 14.02], [3.6, 3.97, 14.02], [-3.68, 7.16, 14.02], [-0.12, 10.67, 14.02], [-1.95, 8.74, 16.24], [1.61, 1.95, 16.24], [3.56, 3.56, 16.54], [0.0, 0.0, 16.54], [1.95, 5.52, 16.83], [-1.61, 12.3, 16.83], [-0.04, 7.53, 19.05], [-3.6, 10.29, 19.05], [3.68, 7.1, 19.05], [0.12, 3.59, 19.05], [-1.61, 12.3, 21.28], [1.95, 5.52, 21.28], [0.0, 0.0, 21.57], [3.56, 3.56, 21.57], [1.61, 1.95, 21.87], [-1.95, 8.74, 21.87], [0.04, 6.72, 24.09], [3.6, 3.97, 24.09], [-3.68, 7.16, 24.09], [-0.12, 10.67, 24.09], [-1.9, 8.78, 26.39], [1.67, 1.89, 26.4], [3.55, 3.58, 26.56], [0.01, 0.01, 26.61], [1.88, 5.45, 26.94], [-1.67, 12.36, 26.91], [-0.23, 7.41, 29.31], [-3.64, 10.29, 29.32], [3.73, 7.16, 28.78], [0.13, 3.66, 29.13], [-0.76, 11.35, 31.55], [2.98, 6.08, 31.56], [-3.08, 11.13, 31.45], [-3.48, 3.91, 6.69], [-5.08, 5.38, 6.93], [-1.61, 5.0, 6.89], [-0.1, 0.61, 8.99], [3.47, 9.92, 8.72], [-3.26, 6.9, 9.01], [0.24, 10.8, 9.05], [-1.58, 5.11, 11.14], [-5.11, 5.51, 11.13], [0.03, 7.18, 11.46], [3.58, 10.64, 11.54], [1.61, 9.12, 11.83], [5.13, 8.71, 11.82], [0.04, 13.85, 14.02], [-3.51, 3.97, 14.02], [3.44, 7.16, 14.02], [-0.12, 3.54, 14.02], [5.17, 8.74, 16.24], [1.61, 9.08, 16.24], [3.56, 10.69, 16.54], [-0.0, 7.13, 16.54], [-5.17, 5.52, 16.83], [-1.61, 5.17, 16.83], [-0.04, 0.41, 19.05], [3.51, 10.29, 19.05], [-3.44, 7.1, 19.05], [0.12, 10.72, 19.05], [-1.61, 5.17, 21.28], [-5.17, 5.52, 21.28], [-0.0, 7.13, 21.57], [3.56, 10.69, 21.57], [1.61, 9.08, 21.87], [5.17, 8.74, 21.87], [0.04, 13.85, 24.09], [-3.51, 3.97, 24.09], [3.44, 7.16, 24.09], [-0.12, 3.54, 24.09], [5.18, 8.79, 26.4], [1.69, 9.0, 26.44], [-3.56, 3.57, 26.51], [-0.03, 7.08, 26.62], [-5.22, 5.43, 26.95], [-1.71, 5.17, 26.98], [-0.04, 0.46, 29.31], [3.36, 10.14, 29.68], [-3.52, 7.21, 28.84], [0.12, 10.57, 28.74], [-0.83, 3.55, 32.26], [-3.98, 6.15, 31.71], [-3.17, 3.82, 31.85], [-2.59, 6.61, 43.51], [-4.01, 9.47, 43.71], [-4.01, 9.47, 40.65], [-2.59, 6.62, 40.49], [-2.62, 6.58, 37.42], [-3.94, 9.41, 37.6], [-3.76, 9.64, 32.92], [-2.46, 6.2, 34.52], [1.68, 5.19, 43.51], [0.26, 8.04, 43.71], [0.26, 8.04, 40.65], [1.68, 5.19, 40.49], [1.72, 4.98, 37.43], [0.25, 8.01, 37.4], [0.12, 7.27, 34.63], [1.56, 4.75, 34.39], [3.1, 9.46, 43.51], [1.68, 12.32, 43.71], [1.68, 12.32, 40.65], [3.1, 9.47, 40.49], [3.21, 9.52, 37.07], [1.6, 12.36, 37.42], [1.19, 12.22, 34.51], [0.84, 8.56, 32.24], [0.25, 0.91, 43.51], [-1.17, 3.77, 43.71], [-1.16, 3.76, 40.65], [0.25, 0.91, 40.49], [0.2, 1.0, 37.35], [-1.16, 3.91, 37.66], [3.13, 10.09, 33.69], [0.05, 0.19, 32.64], [-1.17, 10.89, 43.51], [4.53, 6.62, 43.71], [4.53, 6.61, 40.65], [-1.17, 10.89, 40.49], [-1.25, 10.85, 37.55], [4.46, 6.52, 37.55], [4.39, 6.59, 34.58], [-1.46, 10.91, 34.71]], "relaxed_positions_A": [[3.64, 3.91, 6.69], [2.04, 5.38, 6.93], [-1.61, 12.13, 6.89], [-0.1, 7.74, 8.99], [-3.65, 9.92, 8.72], [3.86, 6.9, 9.01], [0.24, 3.67, 9.05], [-1.58, 12.24, 11.14], [2.01, 5.51, 11.13], [0.03, 0.05, 11.46], [-3.54, 10.64, 11.54], [1.61, 2.0, 11.83], [-1.99, 8.71, 11.82], [0.04, 6.72, 14.02], [3.6, 3.97, 14.02], [-3.68, 7.16, 14.02], [-0.12, 10.67, 14.02], [-1.95, 8.74, 16.24], [1.61, 1.95, 16.24], [3.56, 3.56, 16.54], [0.0, 0.0, 16.54], [1.95, 5.52, 16.83], [-1.61, 12.3, 16.83], [-0.04, 7.53, 19.05], [-3.6, 10.29, 19.05], [3.68, 7.1, 19.05], [0.12, 3.59, 19.05], [-1.61, 12.3, 21.28], [1.95, 5.52, 21.28], [0.0, 0.0, 21.57], [3.56, 3.56, 21.57], [1.61, 1.95, 21.87], [-1.95, 8.74, 21.87], [0.04, 6.72, 24.09], [3.6, 3.97, 24.09], [-3.68, 7.16, 24.09], [-0.12, 10.67, 24.09], [-1.83, 8.85, 26.39], [1.73, 1.82, 26.37], [3.53, 3.57, 26.57], [-0.01, 0.01, 26.62], [1.79, 5.36, 26.85], [-1.76, 12.44, 26.83], [-0.13, 7.34, 29.24], [-3.65, 10.33, 29.29], [3.62, 7.19, 28.67], [0.06, 3.67, 29.05], [-0.71, 11.28, 31.54], [3.11, 6.16, 31.57], [-3.04, 11.16, 31.41], [-3.48, 3.91, 6.69], [-5.08, 5.38, 6.93], [-1.61, 5.0, 6.89], [-0.1, 0.61, 8.99], [3.47, 9.92, 8.72], [-3.26, 6.9, 9.01], [0.24, 10.8, 9.05], [-1.58, 5.11, 11.14], [-5.11, 5.51, 11.13], [0.03, 7.18, 11.46], [3.58, 10.64, 11.54], [1.61, 9.12, 11.83], [5.13, 8.71, 11.82], [0.04, 13.85, 14.02], [-3.51, 3.97, 14.02], [3.44, 7.16, 14.02], [-0.12, 3.54, 14.02], [5.17, 8.74, 16.24], [1.61, 9.08, 16.24], [3.56, 10.69, 16.54], [0.0, 7.13, 16.54], [-5.17, 5.52, 16.83], [-1.61, 5.17, 16.83], [-0.04, 0.41, 19.05], [3.51, 10.29, 19.05], [-3.44, 7.1, 19.05], [0.12, 10.72, 19.05], [-1.61, 5.17, 21.28], [-5.17, 5.52, 21.28], [0.0, 7.13, 21.57], [3.56, 10.69, 21.57], [1.61, 9.08, 21.87], [5.17, 8.74, 21.87], [0.04, 13.85, 24.09], [-3.51, 3.97, 24.09], [3.44, 7.16, 24.09], [-0.12, 3.54, 24.09], [5.27, 8.88, 26.39], [1.75, 8.93, 26.41], [-3.57, 3.58, 26.54], [-0.03, 7.08, 26.61], [-5.29, 5.37, 26.87], [-1.77, 5.25, 26.9], [-0.05, 0.41, 29.27], [3.41, 10.27, 29.55], [-3.55, 7.19, 28.76], [0.04, 10.57, 28.63], [-0.86, 3.53, 32.22], [-3.98, 6.2, 31.72], [-3.2, 3.85, 31.78], [-2.59, 6.62, 43.49], [-4.01, 9.47, 43.69], [-4.0, 9.47, 40.64], [-2.59, 6.62, 40.48], [-2.55, 6.6, 37.44], [-3.92, 9.4, 37.6], [-3.76, 9.69, 32.88], [-2.46, 6.14, 34.53], [1.68, 5.19, 43.49], [0.26, 8.05, 43.69], [0.27, 8.05, 40.64], [1.68, 5.2, 40.48], [1.73, 5.0, 37.42], [0.33, 8.03, 37.34], [0.11, 7.23, 34.6], [1.56, 4.71, 34.33], [3.1, 9.47, 43.49], [1.68, 12.33, 43.69], [1.69, 12.32, 40.64], [3.11, 9.47, 40.48], [3.19, 9.58, 36.97], [1.63, 12.34, 37.37], [1.19, 12.18, 34.51], [0.85, 8.51, 32.19], [0.26, 0.91, 43.49], [-1.16, 3.77, 43.69], [-1.16, 3.77, 40.64], [0.26, 0.92, 40.48], [0.23, 0.99, 37.25], [-1.15, 3.88, 37.65], [3.1, 10.11, 33.61], [-0.01, 0.16, 32.59], [-1.17, 10.89, 43.49], [4.53, 6.62, 43.69], [4.54, 6.62, 40.64], [-1.16, 10.9, 40.48], [-1.25, 10.86, 37.55], [4.43, 6.58, 37.51], [4.38, 6.63, 34.58], [-1.48, 10.92, 34.71]], "largest_force_eV_per_A": 0.055}, "notes_on_the_results": {"warnings": ["Alone, the slab of Sr₃GeO has states deep in its gap, as a face that isn't fully reconstructed does. Its bare levels, the dipole and the work may therefore be far from a real surface's, and so may the line-up where the crystals hardly bond.", "The Fermi level has reached r²SCAN's own valence band, whose carriers hold it back, so the barriers are less sure. The edges are read just behind the relaxed atoms.", "A negative barrier's size isn't reliable, since the edges were corrected after the charge had settled, and the k-mesh misses the band's extremum. It means that there is little or no barrier, and that the other is about the gap.", "The joined cell has rearranged, moving an atom of Sr in Sr₃GeO by 2.0 Å and an atom of Te in InTe by 3.3 Å, and another search could end elsewhere.", "The crystals have begun to react or mix, and the values include that. These atoms have lost at least half of their shortest bonds to their own crystal, and are bonded to the other: 2 In of InTe (from Te to O) and 2 Te of InTe (from In to Sr).", "Alone, the slab of Sr₃GeO has rearranged, moving an atom of Sr by 2.8 Å. Its bare levels are that slab's, and the work is measured against it.", "In the joined cell, through much of the slab of InTe, some distances between neighbours have changed by about 0.4 Å beyond any strain, so it may no longer have the structure that is named."]}, "run_times": ["structure search with the learned potential PET-MAD and D3 (140 atoms): 223 s on 16 vCPUs (AMD EPYC).", "r²SCAN+rVV10 potentials and edges of a bulk crystal in our DFT code (20 atoms): 9 s on 16 vCPUs (AMD EPYC).", "HSE06 band edges of a bulk crystal in our DFT code (20 atoms): 9 s on 60 vCPUs (AMD EPYC).", "r²SCAN+rVV10 relaxation of a slab in our DFT code, 3 runs (40 to 140 atoms): 68 to 948 s each on 16 vCPUs (Intel Xeon).", "r²SCAN+rVV10 single point of a slab in our DFT code (140 atoms): 384 s on 60 vCPUs (Intel Xeon).", "r²SCAN+rVV10 single point of a slab in our DFT code (100 atoms): 977 s on 16 vCPUs (Intel Xeon).", "r²SCAN+rVV10 single point of a slab in our DFT code (40 atoms): 65 s on 16 vCPUs (Intel Xeon)."]}